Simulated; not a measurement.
{"material": "a (110) superlattice of perovskite CaTiO₃ and CaZrO₃, with 1 and 1 planes of cations in turn, stress-free", "wanted": "its energy against competing phases", "series": ["a (hkl) superlattice of perovskite CaTiO₃ and CaZrO₃, with 1 and 1 planes of cations in turn, stress-free: the layers' plane changes", "a (110) superlattice of perovskite CaTiO₃ and another oxide, with 1 and 1 planes of cations in turn, stress-free: that oxide changes"], "method": "Plane-wave PAW DFT in VASP 6.6.1 (a patched build, r10), at 0 K and without spin, in a neutral periodic cell, Ca₈Ti₄Zr₄O₂₄. It has a cutoff of 600 eV, mostly the GW potentials, a correction for Pulay stress, and 8 k-points, moved a quarter of a step off Γ. The learned potential PET-MAD searched for distortions from 34 shaken starts, and PBEsol relaxed its lowest 3 minima and went on from the lowest. Each functional relaxed the atoms and the lattice itself, and went on downhill wherever a vibration at Γ was unstable, alone or with a strain, whose stiffness was taken from the learned potential. So only distortions with this cell's period were tried. PBEsol then relaxed the cell again from forms in which some or all of its oppositely polarised chains of octahedra were made parallel. None ended in another form of this phase that was clearly lower. Each other phase has its own search and relaxations, in a cell and on a k-mesh of its own. HSE06's energies are for the r²SCAN+rVV10 structures, as PBEsol's on a fine k-mesh plus the hybrid's change from it on a coarse one.", "definitions": "A formula unit is that of the undoped host, CaTiO₃, with its share of any added or missing atoms. Energies have no zero-point or thermal part, and no surfaces. A cell's framework is the bonds of the cations on Ti's sites, up to 1.3 times each one's mean length. The cell counts as its phase while it keeps most of the ideal framework's bonds, gains few others, and keeps roughly its shape, so it may be tilted, distorted, or rebuilt around a dopant. Coordinations are Hoppe's effective ones. Other compounds of these elements, which weren't tried, may lie lower.", "known_errors": ["These energies have no check against measurements for such oxides.", "No superlattice has a check against measurements.", "In four cases, finer k-meshes moved these energies by up to 1.5 meV per formula unit (6% of that difference), and HSE06's by up to 4 meV (1% of that one).", "The learned potential slightly favours polar forms. Of the first 135 cells that were searched again from another seed, two ended lower, by 1 and 4 meV per formula unit. "], "a_formula_unit_could_split_into": {"perovskite CaTiO₃": 0.5, "perovskite CaZrO₃": 0.5}, "its energy over the compounds into which it could split, in meV per formula unit": {"r²SCAN+rVV10": 91.3, "PBEsol": 78.8, "LDA": 96.7, "HSE06": 77.0, "methods_agree_on_the_sign": "yes"}, "each_phase_in_r²SCAN+rVV10": {"perovskite": {"space_group": "P2_1/c", "a_b_c_A": [3.897, 3.893, 3.976], "volume_per_formula_unit_A3": 60.28, "mean_bond_A_and_coordination": {"Ca": [2.433, 6.6], "Zr": [2.083, 6.0], "Ti": [1.932, 5.1]}, "framework's_bonds": {"ideal": 48, "lost": 0, "new": 0}, "largest_shift_from_an_ideal_site_A": 0.62, "HSE06_gap_eV": 4.99}, "perovskite CaTiO₃": {"space_group": "Pnma", "a_b_c_A": [3.813, 3.813, 3.802], "volume_per_formula_unit_A3": 55.25, "mean_bond_A_and_coordination": {"Ca": [2.462, 7.7], "Ti": [1.953, 6.0]}, "framework's_bonds": {"ideal": 24, "lost": 0, "new": 0}, "largest_shift_from_an_ideal_site_A": 0.44, "HSE06_gap_eV": 3.97}, "perovskite CaZrO₃": {"space_group": "Pnma", "a_b_c_A": [4.003, 4.003, 3.995], "volume_per_formula_unit_A3": 63.97, "mean_bond_A_and_coordination": {"Ca": [2.438, 6.3], "Zr": [2.098, 6.0]}, "framework's_bonds": {"ideal": 24, "lost": 0, "new": 0}, "largest_shift_from_an_ideal_site_A": 0.65, "HSE06_gap_eV": 5.68}}, "run_times": ["a search with the learned potential PET-MAD, 3 runs (20 to 40 atoms): 64 to 151 s each on 16 vCPUs (AMD EPYC, Intel Xeon).", "PBEsol relaxation in VASP, 6 runs (40 atoms): 237 to 968 s each on 32 vCPUs (AMD EPYC, Intel Xeon).", "PBEsol forces on displaced atoms in VASP, 4 runs (40 atoms): 1,137 to 2,204 s each on 32 vCPUs (AMD EPYC).", "r²SCAN+rVV10 relaxation in VASP (40 atoms): 1,126 s on 32 vCPUs (Intel Xeon).", "PBEsol permittivity and Born charges by perturbation theory in VASP, 2 runs (40 atoms): 1,277 to 1,718 s each on 32 vCPUs (AMD EPYC).", "r²SCAN+rVV10 forces on displaced atoms in VASP, 4 runs (40 atoms): 884 to 1,294 s each on 32 vCPUs (AMD EPYC).", "r²SCAN+rVV10 relaxation under constant forces in VASP (40 atoms): 933 s on 32 vCPUs (Intel Xeon).", "PBEsol relaxation under constant forces in VASP (40 atoms): 392 s on 32 vCPUs (AMD EPYC).", "LDA relaxation in VASP (40 atoms): 398 s on 32 vCPUs (AMD EPYC).", "LDA forces on displaced atoms in VASP, 2 runs (40 atoms): 229 to 1,405 s each on 32 vCPUs (AMD EPYC, Intel Xeon).", "LDA permittivity and Born charges by perturbation theory in VASP (40 atoms): 3,504 s on 32 vCPUs (Intel Xeon).", "LDA relaxation under constant forces in VASP (40 atoms): 221 s on 32 vCPUs (AMD EPYC).", "r²SCAN+rVV10 levels on a fine mesh in VASP (40 atoms): 779 s on 32 vCPUs (Intel Xeon).", "PBEsol levels on a fine mesh in VASP, 2 runs (40 atoms): 518 to 552 s each on 32 vCPUs (AMD EPYC).", "LDA levels on a fine mesh in VASP (40 atoms): 342 s on 32 vCPUs (AMD EPYC).", "HSE06 single point in VASP, 3 runs (20 to 40 atoms): 455 to 836 s each on 32 vCPUs (AMD EPYC, Intel Xeon).", "dielectric-dependent hybrid single point in VASP (40 atoms): 831 s on 32 vCPUs (AMD EPYC).", "PBEsol relaxation in VASP, 4 runs (20 atoms): 86 to 145 s each on 16 vCPUs (AMD EPYC, Intel Xeon).", "PBEsol forces on displaced atoms in VASP, 4 runs (20 atoms): 560 to 636 s each on 16 vCPUs (AMD EPYC).", "r²SCAN+rVV10 relaxation in VASP, 2 runs (20 atoms): 630 to 686 s each on 16 vCPUs (AMD EPYC).", "PBEsol permittivity and Born charges by perturbation theory in VASP, 2 runs (20 atoms): 764 to 872 s each on 16 vCPUs (AMD EPYC).", "r²SCAN+rVV10 forces on displaced atoms in VASP, 5 runs (20 atoms): 498 to 1,066 s each on 16 vCPUs (AMD EPYC, Intel Xeon).", "LDA relaxation in VASP, 2 runs (20 atoms): 141 to 154 s each on 16 vCPUs (AMD EPYC).", "LDA forces on displaced atoms in VASP, 3 runs (20 atoms): 151 to 623 s each on 16 vCPUs (AMD EPYC).", "PBEsol levels on a fine mesh in VASP, 2 runs (20 atoms): 107 to 126 s each on 16 vCPUs (AMD EPYC, Intel Xeon)."]}